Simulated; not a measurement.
{"property": "segregation of a dopant, solute or vacancy to a planar fault", "host": "GaAs", "host_structure": "zinc-blende", "fault": "intrinsic stacking fault on (1 1 1)", "guest": "As on a site of Ga, neutral", "series": ["Guests on sites of Ga at the intrinsic stacking fault on (1 1 1) in zinc-blende GaAs"], "definition": "A segregation energy is that of the cell with the guest at a site, less that with it at the reference, 12.7 Å from the fault's middle. A negative one means that the fault binds the guest. The record is for this charge alone, which needn't be the stable one.", "method": "r²SCAN in VASP 6.6.1, with plane waves and PAW, in a fixed periodic cell of 192 sites, in which the faults lie 26 Å apart and the guest 13.9 Å from its images. The learned potential PET-MAD, which knows no charge, relaxed 20 starts, with the guest or its neighbours pushed off each site. r²SCAN relaxed every atom, from each ideal site, and from six pushes of the guest or a neighbour, shaken and without symmetry. It took the PAW files Ga and As, and our own optimiser moved the atoms. Any Bader charges are critic2's, on VASP's grid, and any moments are within the PAW spheres. The plane waves had a cutoff of 350 eV, with Gaussian smearing of 0.01 eV, and energies are taken to zero width. The k-mesh was 2×2×1, shifted off Γ. Each final structure was run with and without spin, unless it had closed shells and a gap of over 0.4 eV, and the lower state kept. HSE06 and PBEsol repeated the main sites as single points on r²SCAN's structures, at 350 and 350 eV. The structures were scaled by 1.002 for PBEsol, which brings the pure host to that functional's own volume. HSE06 began from r²SCAN's spin, at the one k-point (¼, ¼, ¼) and with a coarser grid for the orbitals, and its energies add r²SCAN's change from those to its own mesh and grid. There is no spin–orbit coupling, and no vibration or temperature. Neighbours are listed out to 3.00 Å, or to 1.22 times the nearest one's distance if that is more. The clean fault's and the perfect crystal's values are from smaller cells, with their own meshes and cutoffs.", "known_errors": "No segregation energy has been checked against a measurement. Wider or longer cells moved ten guests' energies by 0.003 eV (3%) on average, and at most by 0.019. A search with about three times the starts, and harder shakes, changed one of 32 cases drawn at random by over 0.01 eV: an interstitial H, by 0.08. None of those guests had a lone pair. Any checks and tests that are quoted were made in another program, our DFT code, on like cells. On 33 cases in semiconductors, the two programs' segregation energies differed on average by 0.005 eV (2%) in r²SCAN and 0.004 (2%) in HSE06, and at most by 0.04 of 1.5 eV.", "segregation_energy_on_the_site_nearest_the_fault's_middle_eV": {"r2SCAN": -0.18, "HSE06": -0.169, "PBEsol": -0.177}, "agreement": "The methods agree on the sign. They span 0.011, or 6% of their mean size.", "sites": [{"height_ang": 0.41, "segregation_energy_eV": {"r2SCAN": -0.18, "HSE06": -0.169, "PBEsol": -0.177}, "r2SCAN": {"without_the_guest": {"stacking": "hexagonal", "neighbours_ang": "3 As at 2.459, 1 As at 2.467"}, "neighbours_ang": "3 As at 2.604, 1 As at 2.617", "move_off_the_site_ang": 0.02, "bader_charge_e": 0.2, "gap_on_a_mesh_that_misses_the_band_edges_eV": 0.98}}, {"height_ang": -2.88, "segregation_energy_eV": {"r2SCAN": -0.044, "HSE06": -0.044, "PBEsol": -0.042}, "r2SCAN": {"without_the_guest": {"stacking": "hexagonal", "neighbours_ang": "3 As at 2.458, 1 As at 2.467"}, "neighbours_ang": "3 As at 2.596, 1 As at 2.627", "move_off_the_site_ang": 0.0, "bader_charge_e": 0.2, "gap_on_a_mesh_that_misses_the_band_edges_eV": 0.9}}, {"height_ang": 3.7, "segregation_energy_eV": {"r2SCAN": -0.111}, "r2SCAN": {"without_the_guest": {"stacking": "cubic", "neighbours_ang": "4 As at 2.457"}, "neighbours_ang": "1 As at 2.590, 3 As at 2.608", "move_off_the_site_ang": 0.03, "bader_charge_e": 0.2, "gap_on_a_mesh_that_misses_the_band_edges_eV": 0.97}}, {"height_ang": 10.25, "segregation_energy_eV": {"r2SCAN": -0.006}, "r2SCAN": {"without_the_guest": {"stacking": "cubic", "neighbours_ang": "4 As at 2.456"}, "neighbours_ang": "3 As at 2.598, 1 As at 2.609", "move_off_the_site_ang": 0.01, "bader_charge_e": 0.2, "gap_on_a_mesh_that_misses_the_band_edges_eV": 0.91}}, {"height_ang": -12.71, "role": "the reference", "stands_at_eV": 0.0, "r2SCAN": {"without_the_guest": {"stacking": "cubic", "neighbours_ang": "4 As at 2.456"}, "neighbours_ang": "2 As at 2.596, 1 As at 2.600, 1 As at 2.612", "move_off_the_site_ang": 0.0, "bader_charge_e": 0.2, "gap_on_a_mesh_that_misses_the_band_edges_eV": 0.9}}], "change_in_the_fault's_energy_for_each_percent_of_those_sites_mJ_per_m2": {"about": "It's an estimate for dilute guests spread at random, with no segregation. One part sums the energies on the 3 atomic planes of Ga nearest the fault, and is uncertain by about 0.2, from the reference alone. The other is from the fault's own stress, as each per cent changes the lattice by +0.082%, taken as alike along all axes.", "r2SCAN": -3.3, "its_parts": {"from_the_sites": -3.9, "from_the_lattice": 0.5}}, "relaxation_volume_at_the_reference_from_the_cell's_pressure_r2SCAN_ang3": 11.2, "clean_fault_r2SCAN": {"energy_mJ_per_m2": 51.6, "expansion_along_the_normal_ang": 0.034, "volume_for_each_site_ang3": 22.84}, "perfect_crystal_r2SCAN": {"space_group": "F-43m (216)", "unstrained_cell_to_which_the_indices_refer": {"a_ang": 5.672, "b_ang": 5.672, "c_ang": 5.672, "alpha": 90.0, "beta": 90.0, "gamma": 90.0}, "bulk_modulus_at_fixed_shape_and_sites_GPa": 74, "unstrained_gap_on_its_own_denser_mesh_eV": 0.98}, "structures_r2SCAN": {"about": "The atoms are those nearest the guest, in Å from it, with z along the fault's normal.", "cell_ang": [[12.032, -6.947, 0.0], [0.0, 13.893, 0.0], [0.0, 0.0, 26.231]], "at_a_height_of_0.41_ang": ["As 0.000 0.000 0.000", "As 0.000 2.458 -0.854", "As -2.131 -1.228 -0.857", "As 2.133 -1.228 -0.856", "As -0.001 0.004 2.617", "Ga -2.022 -3.504 0.023", "Ga 2.021 -3.506 0.022", "Ga -4.049 0.004 0.023", "Ga -2.027 3.505 0.023", "Ga -2.027 -1.170 -3.306", "Ga 2.027 3.506 0.023", "Ga 4.050 0.005 0.022", "Ga 0.002 2.343 -3.304", "Ga 2.032 -1.170 -3.305", "Ga 2.026 -1.167 3.324", "Ga -2.027 -1.167 3.325", "Ga 0.000 2.344 3.326", "As 0.002 0.001 -4.077"], "at_the_reference": ["As 0.000 0.000 0.000", "As -2.116 1.220 -0.877", "As -0.002 -2.445 -0.878", "As 2.119 1.224 -0.880", "As -0.003 0.000 2.612", "Ga 4.041 -0.002 -0.004", "Ga 2.022 -3.499 -0.003", "Ga -2.018 3.501 -0.003", "Ga 2.018 3.502 -0.003", "Ga -2.025 -3.500 -0.002", "Ga -4.043 -0.004 -0.002", "Ga 2.025 -1.170 3.304", "Ga -0.002 2.340 3.305", "Ga -2.028 -1.170 3.306", "Ga 0.000 -2.334 -3.319", "Ga -2.020 1.166 -3.319", "Ga 2.023 1.167 -3.320"]}, "run_times": ["r²SCAN relaxation of the perfect crystal, in VASP (2 atoms): 119 s on 16 vCPUs (AMD EPYC).", "r²SCAN relaxation of a fault, with single points of it and of the perfect crystal, in VASP (16 atoms): 490 s on 32 vCPUs (AMD EPYC).", "a search of a guest's sites and forms on the learned potential PET-MAD (192 atoms): 131 s on 16 vCPUs (AMD EPYC).", "r²SCAN runs of the wide cell without a guest, in VASP, 2 runs (192 atoms): 519 to 1,644 s each on 32 vCPUs (AMD EPYC).", "r²SCAN relaxation and single point of a guest at one site, in VASP, 35 runs (192 atoms): 1,378 to 7,431 s each on 32 vCPUs (AMD EPYC, Intel Xeon).", "HSE06 single points on r²SCAN's structures, in VASP, 3 runs (192 atoms): 2,756 to 3,249 s each on 32 vCPUs (AMD EPYC).", "PBEsol search for the perfect crystal's volume, in VASP (2 atoms): 22 s on 16 vCPUs (Intel Xeon).", "PBEsol single points on r²SCAN's structures, in VASP, 3 runs (192 atoms): 174 to 241 s each on 32 vCPUs (AMD EPYC)."]}